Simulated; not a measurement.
{"material": "amorphous Si₇₅Sc₂₅ oxide", "family": "silicate, aluminate and oxynitride glasses", "design": {"Al": 0, "Mg": 0, "Sr": 0, "La": 0, "Y": 0, "Sc": 25, "Ta": 0, "Ti": 0, "nitrogen": 0}, "nominal_atomic_percent": {"Si": 26.09, "Sc": 8.7, "O": 65.22}, "method": "One small cell of this glass, which a learned potential quenched from the melt. r²SCAN in the DFT code relaxed the atoms without spin, in a cell whose volume the potential had set, and HSE06 was run on the result. A gap lies between a cell's highest filled and lowest empty levels at Γ, so tail and defect states count. The formation energy is from the elements' crystals and O₂ and N₂ molecules, with no correction. The quench is many orders of magnitude faster than any real melt's, and the glass has no hydrogen or pores, so a deposited film may be denser or lighter. This composition may crystallise or unmix when it is really melted.", "check_against_measurements": "None of these values has been checked against measurements.", "atoms_in_the_cell": {"O": 51, "Sc": 6, "Si": 21}, "shows_crystalline_order": false, "formation_energy_ev_per_atom": -3.035, "r2scan_gap_ev": 4.124, "hse06_gap_ev": 5.516, "relaxation": {"converged": true, "steps": 8, "energy_change_ev": -0.109, "largest_force_left_ev_per_angstrom": 0.033}, "structure_from_the_learned_potential": {"cubic_cell_side_angstrom": 10.445, "positions_angstrom": {"O": [[3.202, 3.111, 1.789], [9.834, 4.8, 5.19], [3.356, 8.986, 9.846], [2.802, 4.064, 7.358], [3.06, 1.645, 6.477], [6.278, 4.881, 8.238], [5.517, 1.92, 5.536], [5.181, 1.332, 8.084], [7.322, 4.689, 0.779], [10.306, 9.991, 6.276], [8.256, 9.91, 4.713], [7.428, 3.571, 6.287], [1.006, 4.285, 9.264], [0.201, 9.784, 3.689], [0.651, 2.568, 7.395], [3.46, 0.603, 0.986], [4.562, 8.759, 1.813], [5.124, 6.336, 3.04], [2.965, 5.18, 3.988], [1.466, 7.195, 9.819], [3.843, 5.072, 9.406], [2.395, 8.556, 4.394], [7.053, 3.256, 3.706], [7.479, 1.415, 9.35], [4.41, 6.727, 5.628], [9.693, 7.124, 0.727], [5.248, 2.299, 0.109], [9.215, 8.355, 8.1], [6.657, 7.418, 1.216], [5.235, 4.51, 5.213], [8.441, 7.14, 4.633], [5.632, 10.173, 10.217], [1.415, 5.617, 1.4], [1.531, 8.857, 7.822], [6.349, 8.478, 3.77], [2.856, 2.566, 9.669], [7.09, 7.335, 9.075], [1.385, 8.252, 1.841], [3.444, 7.238, 7.889], [8.954, 3.935, 8.379], [9.722, 1.745, 4.841], [8.403, 1.851, 1.353], [0.365, 6.979, 3.791], [8.248, 6.041, 7.079], [7.077, 8.309, 6.465], [10.024, 1.96, 9.71], [10.261, 3.574, 2.988], [8.969, 10.049, 0.09], [0.137, 7.231, 6.281], [4.517, 9.969, 6.252], [1.439, 3.187, 5.047]], "Sc": [[4.443, 5.504, 7.388], [8.268, 8.25, 0.139], [6.148, 5.718, 10.252], [3.399, 8.431, 6.056], [1.866, 4.264, 2.66], [8.203, 3.574, 2.143]], "Si": [[7.853, 7.509, 7.658], [6.33, 3.26, 5.119], [4.245, 9.706, 0.533], [2.47, 8.03, 8.926], [2.619, 4.064, 9.093], [8.744, 1.179, 10.395], [7.73, 4.55, 7.523], [4.601, 1.079, 6.583], [7.52, 8.471, 4.88], [1.994, 2.825, 6.541], [9.88, 6.445, 5.008], [5.905, 1.204, 9.521], [0.067, 8.63, 7.124], [9.752, 0.094, 4.831], [10.345, 3.182, 8.722], [3.676, 2.175, 0.599], [1.12, 8.418, 3.437], [4.412, 5.692, 4.36], [5.687, 7.764, 2.466], [10.294, 3.289, 4.584], [0.842, 7.01, 0.882]]}}, "structure_relaxed_by_dft": {"cubic_cell_side_angstrom": 10.445, "positions_angstrom": {"O": [[3.265, 3.152, 1.82], [9.825, 4.783, 5.155], [3.339, 9.014, 9.884], [2.775, 4.039, 7.381], [3.053, 1.641, 6.459], [6.259, 4.903, 8.278], [5.516, 1.921, 5.506], [5.153, 1.362, 8.072], [7.389, 4.665, 0.73], [10.36, 9.957, 6.236], [8.255, 9.908, 4.733], [7.376, 3.601, 6.289], [0.952, 4.274, 9.247], [0.16, 9.726, 3.652], [0.624, 2.546, 7.379], [3.459, 0.633, 1.016], [4.58, 8.782, 1.827], [5.081, 6.365, 3.061], [2.92, 5.23, 3.997], [1.474, 7.204, 9.799], [3.77, 5.097, 9.399], [2.352, 8.544, 4.433], [7.074, 3.308, 3.707], [7.458, 1.432, 9.328], [4.38, 6.718, 5.664], [9.723, 7.117, 0.753], [5.236, 2.321, 0.096], [9.277, 8.346, 8.071], [6.668, 7.396, 1.269], [5.187, 4.499, 5.189], [8.464, 7.151, 4.637], [5.612, 10.203, 10.221], [1.434, 5.577, 1.341], [1.595, 8.817, 7.762], [6.348, 8.473, 3.807], [2.813, 2.59, 9.727], [7.158, 7.361, 9.119], [1.446, 8.218, 1.841], [3.53, 7.289, 7.928], [8.912, 3.907, 8.361], [9.738, 1.72, 4.805], [8.371, 1.832, 1.344], [0.365, 6.928, 3.73], [8.236, 6.045, 7.107], [7.107, 8.309, 6.494], [9.997, 1.961, 9.711], [10.283, 3.562, 2.966], [8.935, 10.043, 0.074], [0.18, 7.207, 6.233], [4.528, 9.972, 6.251], [1.435, 3.185, 5.042]], "Sc": [[4.41, 5.507, 7.429], [8.287, 8.249, 0.218], [6.222, 5.72, 10.289], [3.379, 8.446, 6.064], [1.887, 4.277, 2.648], [8.229, 3.543, 2.127]], "Si": [[7.894, 7.52, 7.689], [6.31, 3.279, 5.096], [4.245, 9.742, 0.559], [2.502, 8.04, 8.938], [2.567, 4.061, 9.112], [8.71, 1.175, 10.375], [7.697, 4.563, 7.528], [4.603, 1.086, 6.564], [7.53, 8.466, 4.909], [1.983, 2.818, 6.535], [9.898, 6.432, 4.972], [5.882, 1.225, 9.512], [0.114, 8.597, 7.084], [9.763, 0.062, 4.811], [10.31, 3.167, 8.7], [3.684, 2.201, 0.627], [1.118, 8.383, 3.424], [4.369, 5.707, 4.375], [5.682, 7.774, 2.496], [10.301, 3.27, 4.552], [0.877, 6.997, 0.875]]}}, "run_times": ["a learned potential's quench at 7 K/ps in LAMMPS, 4 melts to a run, 4 runs (397 to 402 atoms): 2,736 to 2,827 s each on 4 vCPUs (Intel Xeon).", "a learned potential's quench of 6 small cells in LAMMPS (78 atoms): 207 s on 4 vCPUs (AMD EPYC).", "r²SCAN relaxation, 6 runs (78 to 83 atoms): 25 to 182 s each on 16 vCPUs (AMD EPYC, Intel Xeon).", "r²SCAN single point, 6 runs (78 to 83 atoms): 8 to 9 s each on 16 vCPUs (AMD EPYC, Intel Xeon).", "HSE06 single point, 6 runs (78 to 83 atoms): 13 to 22 s each on 16 vCPUs (AMD EPYC, Intel Xeon)."]}